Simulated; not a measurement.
{"material": "R-3m RbTmS₂(0001) on Pnma YF₃(101)", "family": "junctions of semiconductors and insulators", "design": {"substrate": "YF3", "film": "RbTmS2", "fit": 1}, "method": "One abrupt interface between two stoichiometric slabs in vacuum, at 0 K, with the film strained to the substrate. Indices are on the axes of each space group's standard setting. Each crystal was relaxed beforehand in r²SCAN+rVV10 in VASP. The learned potential PET-MAD ranked its faces and endings, and with D3 chose the arrangement, and but for magnetic metals and some other magnets set the film's thinning and inner displacements and each slab's far face, which DFT holds as they are. r²SCAN+rVV10 in our DFT code (PAW, 480 eV, dipole correction) relaxed up to 6 Å on each side of the interface, and the same atoms of each slab alone, for up to three pairs of endings. The values are those of the pair with the highest work of separation less the cost of its two cuts, which is the potential's less what the bare slabs gain in DFT. Band edges are those of the unstrained bulk crystals in HSE06, plus any spin–orbit shift from r²SCAN in VASP, lined up by the atoms' potentials in each slab's middle, and followed to the interface along any field there.", "check_against_measurements": {"summary": "The valence offsets were compared with published measurements on 103 pairs, whatever face was measured, and the conduction offsets on 40, many of them derived from measured gaps. They were 0.91 and 0.93 eV off (root mean square). Half of the valence offsets were within 0.38 eV, but 19 missed by over 1 eV, and the worst by 3.9 eV. Sorted afterwards, those with a face that is said to be made neutral by a partly filled plane, or with a warning of a field, did no better than predicting no change, and those with a gap of over 6 eV were about 1.2 eV off. The work and the dipole are unchecked. About a fifth of the library was added after this comparison: most of its magnets, ordered alloys and semimetals, every crystal of over 24 atoms, and those with Pr, Nd or a noble gas.", "properties": {"valence offset": {"bar": "missed, with a mean error in a change of 0.92 eV, against a bar of 0.35 and 1.76 for predicting no change", "least_change_taken_as_resolved": "0.95 eV"}, "conduction offset": {"bar": "missed, with a mean error in a change of 0.70 eV, against a bar of 0.35 and 1.42 for predicting no change", "least_change_taken_as_resolved": "0.95 eV"}}}, "known_limit": "Where our DFT code holds a lanthanide's 4f shell in the core, it uses pslibrary's PAW files with an added f projector. That projector was set by agreement with VASP, so a repeat in VASP isn't wholly independent.", "warnings": ["The 4f electrons of Tm are held in the core, as for a trivalent atom, by pslibrary's PAW files with an added f projector that was set by agreement with VASP.", "Nothing tests how far the two crystals would react in time, or whether this interface could be grown. Other faces, endings or oxygen contents can give very different values."], "caution": "Some of these results are doubtful; see the notes after them.", "substrate": {"formula": "YF3", "space_group": "Pnma", "lattice_lengths_A": [6.37, 6.835, 4.34], "face": "(101)", "cells_in_the_ending": 1, "outer_planes_before_relaxing": "F, F at 0.6 Å, F₂ at 1.0 Å, Y at 1.3 Å (the cut goes through a plane of F₂, and leaves it partly filled, with F)", "on_the_relaxed_bare_face": "each element's outermost atom lies at a depth of 0.0 Å for F and 1.3 Å for Y", "hse06_gap_eV": 10.31, "r2scan_rvv10_gap_without_spin_orbit_coupling_eV": 8.72, "spin_orbit_coupling_included": true, "bare_ionisation_energy_eV": 10.91, "bare_electron_affinity_eV": 0.59}, "film": {"formula": "RbTmS2", "space_group": "R-3m", "lattice_lengths_A": [3.982, 3.982, 22.815], "face": "(0001)", "cells_in_the_ending": 2, "outer_planes_before_relaxing": "Rb, S₂ at 2.3 Å", "on_the_relaxed_bare_face": "each element's outermost atom lies at a depth of 0.0 Å for Rb, 2.0 Å for S and 3.5 Å for Tm", "note": "The lattice lengths are the unstrained crystal's, and the bare levels the strained film's.", "hse06_gap_eV": 3.18, "r2scan_rvv10_gap_without_spin_orbit_coupling_eV": 2.65, "spin_orbit_coupling_included": true, "bare_ionisation_energy_eV": 1.83, "bare_electron_affinity_eV": -1.36}, "fit": "4 cells of RbTmS₂(0001) on 1 of YF₃(101), with [1-100] along [010], in 52.7 Å² and 144 atoms; the film is strained by −0.9% and −3.2% in the plane and +1.3% along its normal", "values": {"valence_offset_eV": 8.4, "conduction_offset_eV": 1.27, "work_of_separation_J_per_m2": 0.25, "shortest_distance_across_A": 2.96, "interface_dipole_eV": -0.68, "alignment": "staggered (type II), with the lower conduction edge in YF₃ and the higher valence edge in RbTmS₂"}, "standard_errors": {}, "definitions": {"valence_offset_eV": "The film's valence edge less the substrate's.", "conduction_offset_eV": "The film's conduction edge less the substrate's.", "work_of_separation_J_per_m2": "The energy to part the interface into two relaxed slabs, with the film still strained.", "shortest_distance_across_A": "The shortest distance between an atom of the substrate and one of the film.", "interface_dipole_eV": "How far joining raises the film's levels against the substrate's, from where a common vacuum level puts them."}, "search": ["the learned potential PET-MAD, with D3's dispersion, relaxed 32 placings, and has a work of separation of 0.52 J/m² for this one", "YF₃ ends, before relaxing and in one cell of its face, in F, F at 0.6 Å, F₂ at 1.0 Å, Y at 1.3 Å (the cut goes through a plane of F₂, and leaves it partly filled, with F)", "RbTmS₂(0001) is made neutral by a partly filled outer plane, and ends, before relaxing and in 2 cells of its face, in Rb, S₂ at 2.3 Å", "the potential has no spin, and was given Y in place of Tm"], "other_endings": [], "bonding": "shortest distance across 2.96 Å (Rb–F, the film's atom first); contacts within 1.17 times their covalent radii and 0.7 Å of both atoms' shortest: Rb–F 3.8 per nm² at 2.96–3.06 Å, Rb–Y 1.9 per nm² at 3.74 Å", "structure": {"cell_A": [[6.835, 0.0, 0.0], [0.0, 7.708, 0.0], [0.0, 0.0, 60.48]], "symbols": "F F F F Y Y F F F F Y Y F F F F F F F F Y Y F F F F Y Y F F F F F F F F Y Y F F F F Y Y F F F F F F F F Y Y F F F F Y Y F F F F F F F F Y Y F F F F Y Y F F F F F F F F Y Y F F F F Y Y F F F F Rb S S Tm Tm S S Rb Rb S S Tm Tm S S Rb Rb S S Tm Tm S S Rb Rb S S Tm Tm S S Rb Rb S S Tm Tm S S Rb Rb S S Tm Tm S S Rb", "substrate_atoms": 96, "positions_from_the_learned_potential_A": [[1.71, 5.77, 7.25], [1.71, 2.04, 7.79], [3.79, 0.32, 8.01], [6.47, 0.32, 8.01], [1.71, 4.05, 8.58], [1.71, 7.63, 8.68], [3.89, 3.42, 8.8], [6.36, 3.42, 8.8], [3.09, 5.75, 9.36], [0.33, 5.75, 9.36], [5.13, 1.41, 9.36], [5.13, 4.99, 9.98], [2.98, 1.25, 10.2], [0.44, 1.25, 10.2], [5.13, 7.21, 10.59], [1.71, 3.67, 10.77], [5.13, 2.98, 11.14], [1.71, 7.03, 11.47], [3.86, 5.31, 11.81], [6.39, 5.31, 11.81], [1.71, 1.48, 12.07], [1.71, 5.08, 12.59], [3.86, 0.91, 12.62], [6.39, 0.91, 12.62], [2.99, 3.23, 12.98], [0.43, 3.23, 12.98], [5.13, 6.76, 13.06], [5.13, 2.6, 13.51], [2.99, 6.51, 13.83], [0.43, 6.51, 13.83], [5.13, 4.8, 14.22], [1.71, 1.16, 14.37], [5.13, 0.53, 14.83], [1.71, 4.6, 14.98], [3.85, 2.89, 15.38], [6.4, 2.89, 15.38], [1.71, 6.79, 15.7], [1.71, 2.63, 16.15], [3.85, 6.17, 16.22], [6.4, 6.17, 16.22], [2.99, 0.78, 16.57], [0.43, 0.78, 16.57], [5.13, 4.32, 16.64], [5.13, 0.16, 17.09], [2.99, 4.06, 17.42], [0.43, 4.06, 17.42], [5.13, 2.35, 17.81], [1.71, 6.43, 17.96], [5.13, 5.79, 18.42], [1.71, 2.16, 18.57], [3.85, 0.45, 18.97], [6.4, 0.45, 18.97], [1.71, 4.35, 19.29], [1.71, 0.19, 19.74], [3.85, 3.72, 19.81], [6.4, 3.72, 19.81], [2.99, 6.05, 20.16], [0.43, 6.05, 20.16], [5.13, 1.88, 20.23], [5.13, 5.42, 20.68], [2.99, 1.62, 21.0], [0.43, 1.62, 21.0], [5.13, 7.62, 21.4], [1.71, 3.98, 21.55], [5.13, 3.35, 22.01], [1.71, 7.42, 22.16], [3.85, 5.71, 22.55], [6.4, 5.71, 22.55], [1.71, 1.91, 22.88], [1.71, 5.46, 23.23], [3.85, 1.33, 23.48], [6.41, 1.33, 23.48], [2.96, 3.63, 23.8], [0.46, 3.63, 23.81], [5.13, 7.16, 23.76], [5.12, 3.1, 24.27], [2.98, 6.88, 24.57], [0.44, 6.88, 24.58], [5.13, 5.22, 24.98], [1.72, 1.52, 25.28], [5.13, 0.75, 25.67], [1.7, 5.0, 25.87], [3.87, 3.24, 26.23], [6.39, 3.24, 26.22], [1.71, 7.2, 26.36], [1.71, 3.08, 26.95], [3.7, 6.42, 27.08], [6.56, 6.41, 27.12], [2.94, 1.06, 27.66], [0.48, 1.07, 27.63], [5.14, 4.51, 27.74], [5.14, 0.41, 27.81], [3.04, 4.11, 28.45], [0.39, 4.08, 28.47], [5.09, 2.4, 28.65], [5.06, 6.36, 29.15], [2.26, 2.12, 53.23], [4.51, 2.13, 51.14], [1.09, 4.05, 51.15], [6.76, 2.12, 49.63], [3.37, 4.05, 49.61], [2.19, 2.13, 48.08], [5.63, 4.05, 48.07], [1.05, 4.05, 45.74], [4.47, 2.13, 45.74], [3.34, 4.05, 43.39], [6.75, 2.13, 43.39], [5.61, 4.05, 41.89], [2.19, 2.13, 41.89], [1.04, 4.05, 40.4], [4.46, 2.13, 40.4], [6.75, 2.13, 38.04], [3.33, 4.05, 38.04], [2.17, 2.13, 35.78], [5.56, 4.05, 35.77], [4.44, 2.12, 34.18], [0.99, 4.05, 34.23], [6.69, 2.13, 32.72], [3.27, 4.06, 32.71], [2.09, 2.14, 30.55], [2.26, 5.98, 53.23], [4.51, 5.98, 51.14], [1.09, 0.2, 51.15], [6.76, 5.98, 49.63], [3.37, 0.2, 49.61], [2.19, 5.98, 48.08], [5.63, 0.2, 48.07], [1.05, 0.2, 45.74], [4.47, 5.98, 45.74], [3.34, 0.2, 43.39], [6.75, 5.98, 43.39], [5.61, 0.2, 41.89], [2.19, 5.98, 41.89], [1.04, 0.2, 40.4], [4.46, 5.98, 40.4], [6.75, 5.98, 38.04], [3.33, 0.2, 38.04], [2.17, 5.98, 35.78], [5.57, 0.2, 35.77], [4.44, 5.98, 34.18], [1.0, 0.2, 34.22], [6.7, 5.98, 32.73], [3.27, 0.2, 32.69], [2.06, 5.94, 30.49]], "relaxed_positions_A": [[1.71, 5.77, 7.25], [1.71, 2.04, 7.79], [3.79, 0.32, 8.01], [6.47, 0.32, 8.01], [1.71, 4.05, 8.58], [1.71, 7.63, 8.68], [3.89, 3.42, 8.8], [6.36, 3.42, 8.8], [3.09, 5.75, 9.36], [0.33, 5.75, 9.36], [5.13, 1.41, 9.36], [5.13, 4.99, 9.98], [2.98, 1.25, 10.2], [0.44, 1.25, 10.2], [5.13, 7.21, 10.59], [1.71, 3.67, 10.77], [5.13, 2.98, 11.14], [1.71, 7.03, 11.47], [3.86, 5.31, 11.81], [6.39, 5.31, 11.81], [1.71, 1.48, 12.07], [1.71, 5.08, 12.59], [3.86, 0.91, 12.62], [6.39, 0.91, 12.62], [2.99, 3.23, 12.98], [0.43, 3.23, 12.98], [5.13, 6.76, 13.06], [5.13, 2.6, 13.51], [2.99, 6.51, 13.83], [0.43, 6.51, 13.83], [5.13, 4.8, 14.22], [1.71, 1.16, 14.37], [5.13, 0.53, 14.83], [1.71, 4.6, 14.98], [3.85, 2.89, 15.38], [6.4, 2.89, 15.38], [1.71, 6.79, 15.7], [1.71, 2.63, 16.15], [3.85, 6.17, 16.22], [6.4, 6.17, 16.22], [2.99, 0.78, 16.57], [0.43, 0.78, 16.57], [5.13, 4.32, 16.64], [5.13, 0.16, 17.09], [2.99, 4.06, 17.42], [0.43, 4.06, 17.42], [5.13, 2.35, 17.81], [1.71, 6.43, 17.96], [5.13, 5.79, 18.42], [1.71, 2.16, 18.57], [3.85, 0.45, 18.97], [6.4, 0.45, 18.97], [1.71, 4.35, 19.29], [1.71, 0.19, 19.74], [3.85, 3.72, 19.81], [6.4, 3.72, 19.81], [2.99, 6.05, 20.16], [0.43, 6.05, 20.16], [5.13, 1.88, 20.23], [5.13, 5.42, 20.68], [2.99, 1.62, 21.0], [0.43, 1.62, 21.0], [5.13, 7.62, 21.4], [1.71, 3.98, 21.55], [5.13, 3.35, 22.01], [1.71, 7.42, 22.16], [3.85, 5.71, 22.55], [6.4, 5.71, 22.55], [1.71, 1.91, 22.88], [1.71, 5.44, 23.32], [3.85, 1.3, 23.45], [6.41, 1.3, 23.45], [2.97, 3.6, 23.77], [0.45, 3.6, 23.77], [5.13, 7.14, 23.81], [5.13, 3.04, 24.32], [2.97, 6.89, 24.57], [0.44, 6.89, 24.59], [5.13, 5.19, 24.89], [1.72, 1.51, 25.23], [5.13, 0.75, 25.68], [1.71, 4.98, 25.79], [3.86, 3.25, 26.19], [6.4, 3.26, 26.19], [1.71, 7.2, 26.4], [1.71, 3.07, 26.96], [3.71, 6.41, 27.05], [6.55, 6.4, 27.1], [2.95, 1.07, 27.6], [0.47, 1.07, 27.58], [5.15, 4.49, 27.81], [5.14, 0.37, 27.89], [3.03, 4.1, 28.4], [0.41, 4.09, 28.41], [5.11, 2.4, 28.57], [5.06, 6.29, 29.13], [2.25, 2.12, 53.14], [4.51, 2.13, 51.04], [1.08, 4.05, 51.05], [6.75, 2.12, 49.53], [3.36, 4.05, 49.51], [2.19, 2.13, 47.98], [5.62, 4.05, 47.98], [1.04, 4.05, 45.65], [4.46, 2.13, 45.65], [3.33, 4.05, 43.29], [6.75, 2.13, 43.29], [5.6, 4.05, 41.8], [2.18, 2.13, 41.8], [1.03, 4.05, 40.3], [4.45, 2.13, 40.3], [6.74, 2.13, 37.94], [3.32, 4.05, 37.94], [2.16, 2.12, 35.58], [5.56, 4.05, 35.59], [4.44, 2.12, 34.09], [0.98, 4.06, 34.11], [6.67, 2.13, 32.61], [3.28, 4.06, 32.62], [2.07, 2.18, 30.58], [2.25, 5.98, 53.14], [4.51, 5.98, 51.04], [1.08, 0.2, 51.05], [6.75, 5.98, 49.53], [3.36, 0.2, 49.51], [2.19, 5.98, 47.98], [5.62, 0.2, 47.98], [1.04, 0.2, 45.65], [4.46, 5.98, 45.65], [3.33, 0.2, 43.29], [6.75, 5.98, 43.29], [5.6, 0.2, 41.8], [2.18, 5.98, 41.8], [1.03, 0.2, 40.3], [4.45, 5.98, 40.3], [6.74, 5.98, 37.94], [3.32, 0.2, 37.94], [2.17, 5.99, 35.58], [5.57, 0.2, 35.58], [4.44, 5.99, 34.08], [0.99, 0.2, 34.1], [6.68, 5.98, 32.62], [3.28, 0.2, 32.58], [2.07, 5.92, 30.53]], "largest_force_eV_per_A": 0.036}, "notes_on_the_results": {"warnings": ["YF₃'s bare levels, and so the dipole, are those of its partly filled plane, and may be far from a real surface's. So may the line-up, where the crystals hardly bond.", "Alone, the slab of RbTmS₂ has states deep in its gap, as a face that isn't fully reconstructed does. Its bare levels, the dipole and the work may therefore be far from a real surface's, and so may the line-up where the crystals hardly bond."]}, "run_times": ["structure search with the learned potential PET-MAD and D3 (144 atoms): 491 s on 16 vCPUs (AMD EPYC).", "r²SCAN+rVV10 potentials and edges of a bulk crystal in our DFT code, 2 runs (4 to 16 atoms): 5 to 6 s each on 16 vCPUs (AMD EPYC).", "HSE06 band edges of a bulk crystal in our DFT code (16 atoms): 9 s on 16 vCPUs (Intel Xeon).", "HSE06 band edges of a bulk crystal in our DFT code (4 atoms): 45 s on 16 vCPUs (AMD EPYC).", "r²SCAN+rVV10 relaxation of a slab in our DFT code, 3 runs (48 to 144 atoms): 46 to 276 s each on 16 vCPUs (AMD EPYC, Intel Xeon).", "r²SCAN+rVV10 single point of a slab in our DFT code, 3 runs (48 to 144 atoms): 42 to 227 s each on 16 vCPUs (AMD EPYC, Intel Xeon)."]}